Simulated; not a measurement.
{"property": "how strain changes a point defect's energies", "host": "monoclinic ZrO2", "formula": "ZrO2", "defect": "Ti on a site of Zr paired with an interstitial O", "symbol": "Ti_Zr–O_i", "method": "Plane-wave PAW DFT, in a supercell of 144 sites with one k-point away from Γ, Gaussian smearing of 0.01 eV and no symmetry, at 0 K and without vibrations, dispersion or spin–orbit coupling. Each charge starts from its own lowest site, structure and spin, which a search of many sites, rebonded shapes and random moves had found in r²SCAN and HSE06, without strain and with an older build. HSE06 relaxed the atoms to 0.005 eV/Å without strain, and to 0.01 at each strain of the series. DD-r²SCAN and r²SCAN each moved the atoms again, without strain. Each method has its own lattice and elastic constants, and its cutoff's middle is 510 eV in HSE06, 570 eV in DD-r²SCAN and 570 eV in r²SCAN. DD-r²SCAN is a dielectric-dependent global hybrid on r²SCAN, whose 20.6% of exact exchange is the inverse of r²SCAN's optical permittivity. Each relaxed cell was searched for lower electronic states, with an open shell's net spin held. A strained one starts from the unstrained structure and magnetic order, so another form may come lower under strain. Dipoles come from the stress less the perfect supercell's, averaged over the defect's own symmetry. Charged formation energies have Kumagai and Oba's correction, with r²SCAN's static permittivity and its slope in the strain. Their dipoles take the band edge's own slope, in place of the program's estimated offset.", "known_error": "Against measurements, and as a share of their mean size, HSE06 missed the volumes of 12 dopants in Si, Ge, GaAs and diamond by 20% on average, the pressure shifts of 16 levels in Si, Ge, GaAs and InP by 19%, and the traceless dipoles of 6 defects in Si and diamond by 26%, with every clear sign right. Most of those levels' shifts are largely the band's own. No other host was checked, and so no oxide or nitride.", "definitions": "Strain and stress are positive in tension. The conventional cell's a lies along x and its b in the plane of x and y, and tensors are listed as xx, yy, zz, yz, xz and xy. The elastic dipole is minus the formation energy's slope in the strain, with the atoms' chemical potentials fixed. The relaxation volume is that energy's slope in the pressure, where 1 Å³ is 6.24 meV/GPa. It's the crystal's change of volume at a fixed number of sites. An atom's listed neighbours are only its nearest, and may leave out bonds that are over about a tenth longer. A charged defect's values depend on where its electrons go, and have the Fermi level tied to the valence band's top unless they name the conduction band. Where a strain splits either edge, dipoles and slopes take its mean, while the series takes the highest valence state and the lowest conduction one. Under biaxial strain the crystal is a film on the named plane with a free face, and under uniaxial stress a bar along the named direction with free sides, both by linear elasticity. The values hold only for the printed form and its copies under the host's symmetry. Any form on an unlike site or along an unlike bond wasn't strained, though it can lie close in energy and have slopes of the other sign.", "notes": ["By the search it can also take the charge -3 and +2, at which it wasn't strained.", "All the methods share a supercell and k-point that needn't have the host's symmetry. Where an unpaired electron has nearly equal orbitals to choose from, that can pick one or turn the dipole."], "host_crystal": {"space_group": "P2_1/c", "a_b_c_Å": {"HSE06": [5.15, 5.197, 5.323], "DD-r²SCAN": [5.135, 5.199, 5.305], "r²SCAN": [5.153, 5.225, 5.33]}, "β_in_HSE06_degrees": 99.6, "volume_per_atom_Å3": {"HSE06": 11.71, "DD-r²SCAN": 11.65, "r²SCAN": 11.8}, "bulk_modulus_GPa": {"HSE06": 203, "DD-r²SCAN": 185, "r²SCAN": 176}, "elastic_constants_in_HSE06_GPa": {"C11": 344, "C12": 177, "C13": 107, "C15": 45, "C22": 393, "C23": 170, "C25": -6, "C33": 293, "C35": 1, "C44": 87, "C46": -10, "C55": 92, "C66": 130}, "band_gap_eV": {"HSE06": 5.3, "DD-r²SCAN": 6.02, "r²SCAN": 4.15}, "gap_under_pressure_meV_per_GPa": {"HSE06": -3.6, "DD-r²SCAN": 1.9, "r²SCAN": 0.8}, "dipole_to_add_per_unit_charge_for_the_conduction_band_in_HSE06_eV": [0.1, 3.7, -3.5, 0.0, -2.1, 0.0]}, "states": [{"charge": 1, "net_spin_μB": 1, "structure_in_HSE06": {"point_group_within_0.04_Å": "1", "in_words": "One Ti has 6 O at 1.86 to 2.11 Å and 1 O at 2.31 Å, and lies 0.25 Å from a site of Zr, which in the perfect crystal has 7 neighbours at a mean 2.15 Å. One O lies between the sites, with 1 O at 1.33 Å and 1 Zr at 2.19 Å. The largest moments, in μB, are 0.52 on O and 0.25 on O.", "nearest_atoms_Å": ["O 0.73 1.22 0.38", "Ti -0.71 -1.25 -0.41", "O 0.95 0.02 -0.15", "O 0.58 -2.42 -1.06", "O -2.09 -2.19 0.55", "O -1.20 0.27 -1.68", "O -1.70 -2.16 -1.98", "O 0.20 -1.74 1.41", "Zr 2.48 1.66 -0.87", "O -1.69 0.41 0.88"]}, "Bader_charges_and_volumes_in_HSE06": "Ti +2.40 e and 7.0 Å³; O -0.33 e and 9.1 Å³; the perfect host's O -1.36 e and 12.7 Å³; the perfect host's Zr +2.73 e and 9.8 Å³", "elastic_dipole_eV": {"HSE06": [-0.9, -2.6, 5.8, -2.5, 1.2, 6.1], "DD-r²SCAN": [-0.6, -3.7, 6.5, -2.9, 1.1, 6.4], "r²SCAN": [-0.2, -3.2, 6.1, -2.4, 1.0, 5.9]}, "relaxation_volume_Å3": {"HSE06": 1.4, "DD-r²SCAN": 2.7, "r²SCAN": 2.7}, "relaxation_volume_with_the_Fermi_level_at_the_conduction_band_Å3": {"HSE06": 0.9, "DD-r²SCAN": 3.0, "r²SCAN": 2.8}, "slopes_of_the_formation_energy": {"meV_per_%_of_biaxial_strain": {"(0 0 1)": {"HSE06": 95, "DD-r²SCAN": 114, "r²SCAN": 99}}, "meV_per_%_of_strain_under_uniaxial_stress": {"[1 0 0]": {"HSE06": 12, "DD-r²SCAN": -2, "r²SCAN": -3}}}}, {"charge": 0, "net_spin_μB": 0, "structure_in_HSE06": {"point_group_within_0.1_Å": "1", "in_words": "One Ti has 6 O at 1.85 to 2.11 Å and 1 O at 2.39 Å, and lies 0.21 Å from a site of Zr, which in the perfect crystal has 7 neighbours at a mean 2.15 Å. One O lies between the sites, with 1 O at 1.44 Å and 2 Zr at 2.11 to 2.21 Å. The host's other largest moves are O by 0.40 Å and O by 0.33 Å.", "nearest_atoms_Å": ["Ti -0.82 -1.09 -0.48", "O 0.80 1.12 0.51", "O 0.99 -0.02 -0.34", "O 0.40 -2.34 -1.12", "O -2.25 -2.02 0.47", "O -1.36 0.43 -1.73", "O -0.01 -1.56 1.34", "Zr 2.23 1.76 -0.91", "O -1.86 -2.00 -2.05", "Zr 1.70 -0.46 1.76", "O 0.40 0.77 2.82", "O -1.87 0.60 0.83"]}, "Bader_charges_and_volumes_in_HSE06": "Ti +2.41 e and 7.1 Å³; O -0.68 e and 9.9 Å³", "elastic_dipole_eV": {"HSE06": [-0.7, -6.4, 5.5, 0.2, -0.6, 5.2], "DD-r²SCAN": [0.1, -8.0, 7.8, -0.1, -0.7, 5.5], "r²SCAN": [0.7, -6.9, 7.9, -0.1, -0.9, 5.1]}, "relaxation_volume_Å3": {"HSE06": 1.3, "DD-r²SCAN": 3.9, "r²SCAN": 4.4}, "slopes_of_the_formation_energy": {"meV_per_%_of_biaxial_strain": {"(0 0 1)": {"HSE06": 120, "DD-r²SCAN": 155, "r²SCAN": 138}}, "meV_per_%_of_strain_under_uniaxial_stress": {"[1 0 0]": {"HSE06": -14, "DD-r²SCAN": -38, "r²SCAN": -38}}}}, {"charge": -2, "net_spin_μB": 0, "structure_in_HSE06": {"point_group_within_0.1_Å": "1", "in_words": "One Ti has 6 O at 1.83 to 2.20 Å, and lies 0.30 Å from a site of Zr, which in the perfect crystal has 7 neighbours at a mean 2.15 Å. One O has 1 Ti at 1.94 Å and 2 Zr at 2.10 to 2.13 Å, and lies 0.90 Å from a site of O, which in the perfect crystal has 3 neighbours at a mean 2.08 Å. One O lies between the sites, with 3 Zr at 2.06 to 2.19 Å and 2 O at 2.36 to 2.38 Å. The host's other largest moves are O by 0.54 Å, O by 0.40 Å and Zr by 0.39 Å.", "nearest_atoms_Å": ["O -0.52 -0.71 0.18", "O 0.17 0.42 -1.77", "Ti 0.36 0.32 1.57", "O -0.81 -0.72 2.50", "O -1.00 1.58 1.11", "O 1.95 -0.45 0.55", "Zr -1.60 0.84 -0.80", "Zr 0.83 -1.50 -1.22", "O 1.58 -0.54 3.12", "Zr 1.25 0.52 -3.68", "O 1.16 1.95 2.83", "O 0.37 -1.31 -3.40"]}, "Bader_charges_and_volumes_in_HSE06": "Ti +2.39 e and 7.2 Å³; O -1.26 e and 11.2 Å³; O -1.31 e and 11.4 Å³", "elastic_dipole_eV": {"HSE06": [-4.3, -2.7, -3.5, -1.5, 3.6, 1.6], "DD-r²SCAN": [-3.3, -5.9, 0.3, -1.2, 3.8, 1.1], "r²SCAN": [-2.6, -5.2, 0.8, -1.1, 3.6, 1.2]}, "relaxation_volume_Å3": {"HSE06": -3.5, "DD-r²SCAN": -2.1, "r²SCAN": -1.6}, "relaxation_volume_with_the_Fermi_level_at_the_conduction_band_Å3": {"HSE06": -2.3, "DD-r²SCAN": -2.7, "r²SCAN": -1.9}, "slopes_of_the_formation_energy": {"meV_per_%_of_biaxial_strain": {"(0 0 1)": {"HSE06": 52, "DD-r²SCAN": 108, "r²SCAN": 99}}, "meV_per_%_of_strain_under_uniaxial_stress": {"[1 0 0]": {"HSE06": 46, "DD-r²SCAN": 28, "r²SCAN": 24}}}}], "levels": [{"transition": "(+1/0)", "above_the_valence_band_eV": {"HSE06": 1.29, "DD-r²SCAN": 1.65, "r²SCAN": 0.68}, "growth_of_its_distance_from_the_valence_band_meV_per_GPa": {"HSE06": -1, "DD-r²SCAN": 8, "r²SCAN": 11}, "growth_of_its_distance_from_the_conduction_band_meV_per_GPa": {"HSE06": -2, "DD-r²SCAN": -6, "r²SCAN": -10}}, {"transition": "(0/-2)", "above_the_valence_band_eV": {"HSE06": 2.4, "DD-r²SCAN": 2.66, "r²SCAN": 1.53}, "growth_of_its_distance_from_the_valence_band_meV_per_GPa": {"HSE06": -15, "DD-r²SCAN": -19, "r²SCAN": -19}, "growth_of_its_distance_from_the_conduction_band_meV_per_GPa": {"HSE06": 11, "DD-r²SCAN": 21, "r²SCAN": 20}}], "agreement_of_the_methods": "Each of the defect's volumes and slopes has 3 methods. Of the 15 that aren't close to zero, they differ on the sign of 2 (the uniaxial slope for the charge +1 on [1 0 0] and the shift of (+1/0) from the valence band), and their range is a median 52% of the largest size. They differ on the order of the charges' volumes.", "series_in_HSE06": {"hydrostatic_pressure": {"volume_change_%": [-1.5, 0.0, 1.5], "pressure_GPa": [2.91, 0.0, -3.05], "band_gap_eV": [5.294, 5.296, 5.311], "charge_+1": {"change_in_formation_energy_meV": [36, 0, -32], "the_same_at_the_conduction_band_meV": [34, 0, -17], "mean_distance_from_Ti_to_its_4_nearest_O_Å": [1.974, 1.974, 1.972], "mean_distance_from_O_to_its_1_nearest_O_Å": [1.333, 1.329, 1.326]}, "charge_0": {"change_in_formation_energy_meV": [39, 0, -19], "mean_distance_from_Ti_to_its_4_nearest_O_Å": [1.975, 1.974, 1.972], "mean_distance_from_O_to_its_1_nearest_O_Å": [1.438, 1.438, 1.439]}, "charge_-2": {"change_in_formation_energy_meV": [-47, 0, 76], "mean_distance_from_Ti_to_its_4_nearest_O_Å": [1.929, 1.929, 1.93], "mean_distance_from_O_to_its_1_nearest_Ti_Å": [1.947, 1.941, 1.939], "mean_distance_from_O_to_its_3_nearest_Zr_Å": [2.114, 2.118, 2.121]}, "(+1/0)_above_the_valence_band_eV": [1.296, 1.293, 1.306], "(0/-2)_above_the_valence_band_eV": [2.353, 2.396, 2.443]}, "biaxial_strain_on_(0 0 1)": {"strain_%": [-2.0, -1.0, 0.0, 1.0, 2.0], "stress_GPa": [-8.19, -4.09, 0.0, 3.97, 7.74], "volume_change_per_unit_strain": 1.05, "band_gap_eV": [5.553, 5.396, 5.296, 5.226, 5.17], "rise_of_the_valence_top_beyond_its_mean_slope_meV": [-42, -12, 0, -10, -36], "charge_+1": {"change_in_formation_energy_meV": [-229, -110, 0, 80, 127], "the_same_at_the_conduction_band_meV": [28, -10, 0, 10, 1], "mean_distance_from_Ti_to_its_4_nearest_O_Å": [1.963, 1.969, 1.974, 1.976, 1.974], "mean_distance_from_O_to_its_1_nearest_O_Å": [1.321, 1.326, 1.329, 1.332, 1.332]}, "charge_0": {"change_in_formation_energy_meV": [-266, -132, 0, 101, 153], "mean_distance_from_Ti_to_its_4_nearest_O_Å": [1.966, 1.971, 1.974, 1.975, 1.977], "mean_distance_from_O_to_its_1_nearest_O_Å": [1.436, 1.437, 1.438, 1.438, 1.438]}, "charge_-2": {"change_in_formation_energy_meV": [-35, -36, 0, 59, 118], "mean_distance_from_Ti_to_its_4_nearest_O_Å": [1.929, 1.93, 1.929, 1.929, 1.927], "mean_distance_from_O_to_its_1_nearest_Ti_Å": [1.993, 1.964, 1.941, 1.921, 1.902], "mean_distance_from_O_to_its_3_nearest_Zr_Å": [2.119, 2.117, 2.118, 2.119, 2.121]}, "(+1/0)_above_the_valence_band_eV": [1.256, 1.271, 1.293, 1.314, 1.319], "(0/-2)_above_the_valence_band_eV": [2.511, 2.444, 2.396, 2.375, 2.378]}, "uniaxial_stress_along_[1 0 0]": {"strain_%": [-1.0, 0.0, 1.0], "stress_GPa": [-2.3, 0.0, 2.43], "volume_change_per_unit_strain": 0.47, "band_gap_eV": [5.296, 5.296, 5.285], "charge_+1": {"change_in_formation_energy_meV": [-6, 0, 14], "the_same_at_the_conduction_band_meV": [-6, 0, 3], "mean_distance_from_Ti_to_its_4_nearest_O_Å": [1.973, 1.974, 1.975], "mean_distance_from_O_to_its_1_nearest_O_Å": [1.33, 1.329, 1.33]}, "charge_0": {"change_in_formation_energy_meV": [20, 0, -9], "mean_distance_from_Ti_to_its_4_nearest_O_Å": [1.975, 1.974, 1.973], "mean_distance_from_O_to_its_1_nearest_O_Å": [1.438, 1.438, 1.438]}, "charge_-2": {"change_in_formation_energy_meV": [-39, 0, 52], "mean_distance_from_Ti_to_its_4_nearest_O_Å": [1.928, 1.929, 1.931], "mean_distance_from_O_to_its_1_nearest_Ti_Å": [1.95, 1.941, 1.932], "mean_distance_from_O_to_its_3_nearest_Zr_Å": [2.115, 2.118, 2.121]}, "(+1/0)_above_the_valence_band_eV": [1.319, 1.293, 1.27], "(0/-2)_above_the_valence_band_eV": [2.366, 2.396, 2.426]}}, "run_times": ["HSE06 relaxation and search for lower states of the perfect supercell, in the DFT code (144 atoms): 37 s on one H200.", "HSE06 relaxation and search for lower states, in the DFT code, 3 runs (145 atoms): 33 to 34 s each on one H100.", "HSE06 relaxations and searches for lower states under strain of the perfect supercell, in the DFT code, 2 runs (144 atoms): 54 to 107 s each on one H100.", "HSE06 relaxations and searches for lower states under strain of the perfect supercell, in the DFT code (144 atoms): 51 s on one H200.", "HSE06 relaxations and searches for lower states under strain, in the DFT code, 3 runs (145 atoms): 231 to 250 s each on one H100.", "DD-r²SCAN relaxation and search for lower states of the perfect supercell, in the DFT code (144 atoms): 49 s on one H200.", "DD-r²SCAN relaxation and search for lower states, in the DFT code, 3 runs (145 atoms): 47 to 49 s each on one H100.", "r²SCAN relaxation and search for lower states of the perfect supercell, in the DFT code (144 atoms): 147 s on 8 vCPUs (AMD EPYC).", "r²SCAN relaxation and search for lower states, in the DFT code, 3 runs (145 atoms): 373 to 711 s each on 8 vCPUs (Intel Xeon)."]}